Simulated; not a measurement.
{"material": "amorphous Ge₃₄Te₅₆.₁Se₉.₉", "family": "chalcogenide glasses", "design": {"Ge": 34, "As": 0, "Sb": 0, "Si": 0, "Ga": 0, "chalcogens": {"Te": 85, "Se": 15}}, "nominal_atomic_percent": {"Ge": 34, "Te": 56.1, "Se": 9.9}, "method": "One small cell of this glass, which a learned potential quenched from the melt. r²SCAN-D3 in the DFT code relaxed the atoms without spin, in a cell whose volume the potential had set, and HSE06 was run on the result. A gap lies between a cell's highest filled and lowest empty levels at Γ. The gap without tail states leaves about four orbitals per hundred atoms out of each band. The formation energy is from the elements' crystals, with no correction. The quench is many orders of magnitude faster than any real melt's, and the glass has no hydrogen or pores, so a deposited film may be denser or lighter. This composition may crystallise or unmix when it is really melted. In tests r²SCAN-D3 lowered the potential's resting cells by 20 to 75 meV/atom, so the potential's structures are approximate.", "check_against_measurements": "None of these values has been checked against measurements.", "atoms_in_the_cell": {"Ge": 27, "Se": 8, "Te": 45}, "shows_crystalline_order": false, "formation_energy_ev_per_atom": 0.024, "r2scan_gap_ev": 0.399, "r2scan_gap_without_tail_states_ev": 0.987, "hse06_gap_ev": 0.549, "hse06_gap_without_tail_states_ev": 1.336, "relaxation": {"converged": true, "steps": 22, "energy_change_ev": -2.826, "largest_force_left_ev_per_angstrom": 0.062}, "structure_from_the_learned_potential": {"cubic_cell_side_angstrom": 13.909, "positions_angstrom": {"Ge": [[9.8, 6.846, 2.641], [11.059, 1.071, 7.5], [7.776, 3.635, 13.733], [9.63, 3.372, 5.126], [10.271, 11.204, 11.004], [12.058, 7.634, 3.383], [0.981, 1.306, 0.515], [3.694, 4.379, 6.765], [1.118, 9.398, 0.242], [8.884, 6.893, 12.808], [2.085, 10.592, 3.968], [8.491, 1.672, 3.547], [7.157, 12.235, 10.353], [13.679, 13.336, 9.908], [10.775, 9.611, 0.363], [4.384, 7.943, 1.636], [10.054, 7.116, 6.833], [11.835, 0.252, 3.825], [7.548, 13.619, 13.908], [8.689, 10.604, 7.314], [2.084, 13.484, 12.865], [8.814, 11.856, 3.476], [10.577, 12.46, 7.205], [3.876, 7.904, 5.738], [2.807, 1.56, 9.089], [13.316, 6.503, 6.449], [1.834, 1.696, 3.878]], "Se": [[8.816, 8.753, 1.515], [3.206, 5.782, 4.883], [10.226, 0.723, 2.144], [9.123, 8.523, 8.557], [9.254, 13.347, 10.122], [13.707, 12.847, 12.237], [11.538, 12.077, 4.938], [2.011, 13.205, 9.041]], "Te": [[9.935, 4.953, 0.746], [10.403, 12.081, 13.574], [5.461, 2.603, 6.051], [2.785, 2.512, 11.542], [8.763, 5.452, 10.454], [7.709, 13.643, 5.145], [7.832, 9.934, 11.389], [6.629, 1.952, 1.532], [4.37, 8.006, 11.524], [5.801, 7.611, 7.468], [8.567, 2.879, 11.362], [4.587, 5.612, 8.91], [1.987, 9.47, 6.669], [12.276, 2.284, 5.41], [2.02, 7.076, 1.041], [12.498, 11.308, 8.684], [6.593, 11.835, 1.744], [8.927, 2.558, 7.528], [4.672, 9.492, 3.754], [13.48, 4.87, 12.978], [12.706, 2.282, 13.329], [11.282, 8.087, 12.233], [8.525, 5.961, 4.871], [11.944, 8.765, 5.811], [1.215, 7.239, 8.209], [5.888, 5.88, 2.042], [0.212, 13.675, 2.6], [5.641, 13.63, 11.921], [2.661, 11.454, 0.785], [12.914, 9.759, 1.944], [1.439, 4.879, 10.942], [4.051, 0.203, 3.413], [0.482, 9.21, 11.599], [1.53, 3.037, 7.338], [5.366, 1.402, 8.538], [11.563, 5.274, 7.949], [5.758, 5.272, 13.286], [13.539, 5.597, 3.958], [6.322, 11.553, 7.999], [3.24, 12.513, 5.453], [8.164, 9.668, 4.945], [2.903, 10.178, 10.603], [2.281, 3.199, 1.698], [5.447, 9.439, 13.664], [12.498, 1.723, 9.587]]}}, "structure_relaxed_by_dft": {"cubic_cell_side_angstrom": 13.909, "positions_angstrom": {"Ge": [[9.629, 6.629, 2.73], [11.086, 1.085, 7.482], [7.959, 3.328, 13.447], [10.354, 3.837, 5.464], [10.643, 11.422, 11.474], [11.828, 7.418, 3.635], [0.714, 1.312, 0.535], [3.817, 4.217, 6.708], [1.055, 9.388, 0.34], [8.626, 6.751, 13.04], [2.709, 10.545, 3.413], [8.604, 2.107, 3.549], [7.346, 12.537, 10.467], [13.829, 13.391, 9.746], [10.686, 9.49, 0.605], [4.408, 7.548, 1.309], [9.367, 6.834, 7.173], [11.933, 0.307, 3.788], [7.562, 13.353, 0.05], [8.674, 11.257, 7.356], [2.043, 13.741, 12.866], [8.568, 11.908, 3.356], [10.835, 12.566, 7.061], [3.719, 7.71, 5.395], [2.741, 1.904, 9.316], [13.086, 6.609, 6.617], [1.72, 1.61, 3.829]], "Se": [[8.738, 8.672, 1.817], [3.42, 5.447, 4.7], [10.46, 1.177, 2.2], [9.064, 9.367, 8.865], [9.492, 13.546, 10.514], [13.798, 12.836, 12.075], [11.488, 12.077, 4.777], [2.172, 13.524, 8.915]], "Te": [[9.893, 4.825, 0.718], [10.483, 12.025, 0.257], [5.005, 1.944, 6.148], [2.661, 2.588, 11.862], [8.761, 5.605, 10.541], [7.879, 13.879, 4.962], [8.196, 10.096, 11.189], [6.809, 1.812, 1.347], [4.487, 8.076, 10.988], [5.207, 8.018, 7.482], [8.872, 2.819, 11.009], [5.509, 5.305, 8.373], [1.52, 9.138, 5.702], [12.799, 1.849, 5.669], [1.878, 7.126, 1.366], [12.737, 11.402, 8.462], [6.364, 11.735, 1.747], [8.94, 2.552, 7.521], [5.029, 8.975, 3.451], [12.963, 4.827, 13.021], [12.576, 2.132, 12.999], [11.091, 8.037, 12.441], [8.258, 5.816, 4.824], [11.315, 8.529, 6.041], [1.15, 7.489, 8.011], [5.454, 5.182, 1.748], [0.204, 13.486, 2.531], [5.56, 13.346, 12.122], [2.91, 11.312, 0.803], [12.814, 9.44, 2.177], [1.564, 5.112, 11.701], [4.072, 0.548, 3.129], [0.406, 8.927, 11.665], [1.5, 3.592, 7.784], [5.347, 2.083, 8.93], [11.425, 5.013, 7.802], [6.019, 4.996, 12.964], [13.51, 5.576, 4.221], [6.419, 12.312, 8.071], [3.558, 12.481, 4.962], [8.18, 9.946, 5.184], [2.698, 10.139, 10.719], [1.732, 3.333, 1.723], [5.647, 8.898, 13.318], [12.452, 1.68, 9.611]]}}, "run_times": ["a learned potential's quench at 0.5 K/ps in LAMMPS, 4 melts to a run, 4 runs (399 to 401 atoms): 4,118 to 7,429 s each on 4 vCPUs (AMD EPYC, Intel Xeon).", "a learned potential's quench of 6 small cells in LAMMPS (80 atoms): 172 s on 4 vCPUs (AMD EPYC).", "r²SCAN-D3 relaxation, 6 runs (79 to 82 atoms): 174 to 357 s each on 16 vCPUs (AMD EPYC, Intel Xeon).", "r²SCAN-D3 single point, 6 runs (79 to 82 atoms): 8 to 36 s each on 16 vCPUs (AMD EPYC, Intel Xeon).", "HSE06 single point, 6 runs (79 to 82 atoms): 26 to 83 s each on 16 vCPUs (AMD EPYC, Intel Xeon)."]}